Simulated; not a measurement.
{"formula": "P2Se7", "space_group": "P2_1/c", "property": "Bader charges", "method": {"name": "r²SCAN+rVV10, with Bader's analysis of the density", "program": "our DFT code", "known_error": "In our tests on over 100 crystals, our DFT code's and VASP's mean charges of an element differed by 0.01 e in the median, and by about 0.3 e at most, in perchlorates, where our DFT code's match a calculation with all the electrons."}, "notes": ["Sites are numbered by element in the order of the structure's list, and are given only where an element's atoms differ by 0.05 e or more.", "A Bader charge is not an oxidation state: in a salt it's usually smaller, and in an alloy it also counts how the atoms share the space.", "Our own script averages the atoms' charges, and gives any maximum of the density on a bond between two like atoms of a non-metal or metalloid to those atoms.", "The remaining notes are on the crystal's structure and ground state.", "The gap in r²SCAN+rVV10 is typically 20 to 30% too narrow, by our tests."], "structure": {"cell": {"a": 6.692, "b": 11.226, "c": 13.458, "beta": 93.09}, "sites": [["P", "4e", 0.0255, 0.1787, 0.1015], ["P", "4e", 0.3535, 0.7087, 0.8182], ["Se", "4e", 0.0276, 0.643, 0.8203], ["Se", "4e", 0.0931, 0.2102, 0.9414], ["Se", "4e", 0.15, 0.6488, 0.1059], ["Se", "4e", 0.2478, 0.0598, 0.1578], ["Se", "4e", 0.2964, 0.612, 0.3937], ["Se", "4e", 0.4312, 0.7414, 0.6595], ["Se", "4e", 0.4278, 0.0968, 0.6136]], "relaxed_in": "r²SCAN+rVV10", "starting_structure": "a guess, made by putting other elements into another crystal's structure, and relaxing or resizing it with learned potentials"}, "values": {"mean_charges_e": {"P": 0.48, "Se": -0.14}, "charges_of_unlike_sites_e": {"Se1": -0.12, "Se2": -0.06, "Se3": 0.05, "Se4": -0.32, "Se5": -0.14, "Se6": -0.04, "Se7": -0.33}, "mean_basin_volumes_Å3": {"P": 15.1, "Se": 31.6}}, "ground_state": {"method": "r²SCAN+rVV10", "program": "our DFT code", "energy_above_hull_meV_per_atom": 2, "magnetic_order": "none"}, "run_times": {"this_property": ["Our DFT code, r²SCAN+rVV10 single point with Bader charges (36 atoms, 54 k-points): 2.1 min on 16 vCPUs (Intel Xeon)."]}}